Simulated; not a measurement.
{"material": "P6/mmm CoSn(10-10) on Fm-3m BaSe(100)", "family": "metals on semiconductors and insulators", "design": {"substrate": "BaSe", "film": "CoSn", "fit": 1}, "method": "One abrupt interface between two stoichiometric slabs in vacuum, at 0 K, with the film strained to the substrate. Indices are on the axes of each space group's standard setting. Each crystal was relaxed beforehand in r²SCAN+rVV10 in VASP. The learned potential PET-MAD ranked its faces and endings, and with D3 chose the arrangement, and but for magnetic metals and some other magnets set the film's thinning and inner displacements and each slab's far face, which DFT holds as they are. r²SCAN+rVV10 in our DFT code (PAW, 480 eV, dipole correction) relaxed up to 6 Å on each side of the interface, and the same atoms of each slab alone, for up to three pairs of endings. The values are those of the pair with the highest work of separation less the cost of its two cuts, which is the potential's less what the bare slabs gain in DFT. Band edges are those of the unstrained bulk crystals in HSE06, plus any spin–orbit shift from r²SCAN in VASP, lined up by the atoms' potentials in each slab's middle, and followed to the interface along any field there.", "check_against_measurements": {"summary": "The barriers were compared with published measurements on 249 pairs, whatever face was measured and with a pair's two barriers related by its measured gap, and were 0.45 eV off for electrons and 0.53 for holes (root mean square), with the largest misses on wide gaps. Their differences between two substrates under one metal beat predicting none, though for electrons only narrowly without the gaps of over 5 eV, but those between two metals on one substrate didn't: they were 0.44 eV off against 0.38, though 70% of those measured at 0.2 eV or more had the right sign. The works were compared with those of 62 pairs, mostly from liquid drops on ceramics or glass and then raised by 28% (the median by which the solid metals' calculated surface energies exceed their liquids' measured surface tensions), and were 0.76 J/m² too high on average, most of all on nitrides, SiC and diamond, and their differences were worse than predicting none (1.04 against 0.54 J/m²). The dipole is unchecked. Where two metals' barriers were calculated to differ by 0.65 eV or more, the measured difference was typically a third of that, so a ranking of metals is the calculation's, and may not hold in real contacts. The 25 electron barriers that were calculated at 0.6 eV or less, with 1.5 eV or more for holes, were 0.5 eV too low on average. About a fifth of the library was added after this comparison: most of its magnets, ordered alloys and semimetals, every crystal of over 24 atoms, and those with Pr, Nd or a noble gas. Eleven electron barriers with those metals, seven of them Cr's, were then 0.77 eV off, or 0.43 without Cr on BN, which was 2.2 eV too low. Three more were stopped unfinished.", "properties": {"electron barrier": {"bar": "missed, with an error in a change of substrate of 0.63 eV, against a bar of 0.40 and 1.31 for predicting no change", "least_change_taken_as_resolved": "0.65 eV"}, "hole barrier": {"bar": "missed, with an error in a change of substrate of 0.80 eV, against a bar of 0.40 and 1.71 for predicting no change", "least_change_taken_as_resolved": "0.8 eV"}}, "failed": {"a barrier's change between two metals on one substrate": "an error of 0.44 eV, against a bar of 0.40 and 0.38 for predicting no change", "work of separation": "an error in a change of 1.04 J/m², against a bar of 0.45 and 0.54 for predicting no change"}}, "known_limit": "Against measurements of liquid metals on crystals with a gap, this method's works of separation did worse than predicting no change. They are those of ideal, clean faces, and can be many times the measured ones, above all on diamond, SiC and nitrides. Our DFT code often warns that a k-mesh, which is shifted off Γ, lacks the crystal's symmetry. For 107 bulk crystals with that warning, the HSE06 gaps were within 0.1 eV of VASP's. Its effect on the slabs is untested.", "warnings": ["CoSn is taken to have no magnetic order, and so has no spin here, whether or not r²SCAN would give it a moment.", "Nothing tests how far the two crystals would react in time, or whether this interface could be grown. Other faces, endings or oxygen contents can give very different values."], "substrate": {"formula": "BaSe", "space_group": "Fm-3m", "lattice_lengths_A": [6.609, 6.609, 6.609], "face": "(100)", "cells_in_the_ending": 1, "outer_planes_before_relaxing": "BaSe, BaSe at 3.3 Å", "on_the_relaxed_bare_face": "each element's outermost atom lies at a depth of 0.0 Å for Se and 0.0 Å for Ba", "hse06_gap_eV": 2.67, "r2scan_rvv10_gap_without_spin_orbit_coupling_eV": 2.31, "spin_orbit_coupling_included": true, "bare_ionisation_energy_eV": 4.77, "bare_electron_affinity_eV": 2.1}, "film": {"formula": "CoSn", "space_group": "P6/mmm", "lattice_lengths_A": [5.231, 5.231, 4.174], "face": "(10-10)", "cells_in_the_ending": 1, "outer_planes_before_relaxing": "CoSn, Sn at 1.5 Å, Co₂ at 2.3 Å", "on_the_relaxed_bare_face": "each element's outermost atom lies at a depth of 0.0 Å for Co and 0.0 Å for Sn", "note": "The lattice lengths are the unstrained crystal's, and the bare levels the strained film's.", "bare_work_function_eV": 4.39}, "fit": "6 cells of CoSn(10-10) on 6 of BaSe(100), with [1-210] along [01-3], in 131.0 Å² and 180 atoms; the film is strained by +4.3% and −4.1% in the plane and +0.3% along its normal", "values": {"electron_barrier_eV": 0.67, "hole_barrier_eV": 1.99, "work_of_separation_J_per_m2": 0.78, "shortest_distance_across_A": 2.47, "interface_dipole_eV": 1.62}, "standard_errors": {}, "definitions": {"electron_barrier_eV": "The substrate's conduction edge less the Fermi level.", "hole_barrier_eV": "The Fermi level less the substrate's valence edge.", "work_of_separation_J_per_m2": "The energy to part the interface into two relaxed slabs, with the film still strained.", "shortest_distance_across_A": "The shortest distance between an atom of the substrate and one of the film.", "interface_dipole_eV": "How far joining raises the film's levels against the substrate's, from where a common vacuum level puts them."}, "search": ["the learned potential PET-MAD, with D3's dispersion, relaxed 32 placings of 2 pairs of endings, and has a work of separation of 0.84 J/m² for this one", "BaSe ends, before relaxing and in one cell of its face, in BaSe, BaSe at 3.3 Å", "CoSn ends, before relaxing and in one cell of its face, in CoSn, Sn at 1.5 Å, Co₂ at 2.3 Å"], "other_endings": ["in the same DFT with CoSn ending in Sn, Co₂ at 0.8 Å, Sn at 1.5 Å, which ranks 0.23 J/m² behind: electron barrier 1.03 eV, hole barrier 1.64 eV, dipole +1.21 eV and work of separation 0.55 J/m², with a bare work function of 4.34 eV for CoSn and Sn–Se nearest across (its joined cell's furthest atom, of Ba, moved 0.44 Å)"], "bonding": "shortest distance across 2.47 Å (Co–Se, the film's atom first); contacts within 1.17 times their covalent radii and 0.7 Å of both atoms' shortest: Co–Se 3.8 per nm² at 2.47–2.70 Å, Co–Ba 2.3 per nm² at 2.76–3.36 Å, Sn–Ba 6.1 per nm² at 3.22–4.10 Å", "structure": {"cell_A": [[4.673, 9.347, 0.0], [-9.347, 9.347, 0.0], [0.0, 0.0, 44.8]], "symbols": "Ba Se Ba Se Ba Se Ba Se Ba Se Ba Se Ba Se Ba Se Ba Se Ba Se Ba Se Ba Se Ba Se Ba Se Ba Se Ba Se Ba Se Ba Se Ba Se Ba Se Ba Se Ba Se Ba Se Ba Se Ba Se Ba Se Ba Se Ba Se Ba Se Ba Se Ba Se Ba Se Ba Se Ba Se Ba Se Ba Se Sn Co Co Sn Co Sn Sn Co Co Sn Co Sn Sn Co Co Sn Co Sn Sn Co Co Sn Co Sn Sn Co Co Sn Co Sn Sn Co Co Sn Co Sn Sn Co Co Sn Co Sn Sn Co Co Sn Co Sn Sn Co Co Sn Co Sn Sn Co Co Sn Co Sn Sn Co Co Sn Co Sn Sn Co Co Sn Co Sn Sn Co Co Sn Co Sn Sn Co Co Sn Co Sn Sn Co Co Sn Co Sn Sn Co Co Sn Co Sn Sn Co Co Sn Co Sn Sn Co Co Sn Co Sn", "substrate_atoms": 72, "positions_from_the_learned_potential_A": [[-2.33, 7.01, 6.78], [-4.67, 4.68, 6.76], [-4.67, 4.68, 10.01], [-2.34, 7.02, 10.02], [-2.34, 7.01, 13.33], [-4.67, 4.67, 13.33], [-4.67, 4.67, 16.64], [-2.34, 7.01, 16.64], [-2.33, 7.07, 19.98], [-4.64, 4.74, 19.97], [-0.07, 14.04, 23.31], [-2.08, 7.43, 23.52], [-2.33, 11.69, 6.78], [-4.67, 9.35, 6.76], [-4.67, 9.35, 10.01], [-2.34, 11.69, 10.02], [-2.34, 11.68, 13.33], [-4.67, 9.35, 13.33], [-4.67, 9.35, 16.64], [-2.34, 11.68, 16.64], [-2.34, 11.69, 19.88], [-4.73, 9.33, 20.01], [-4.54, 9.52, 23.34], [-2.2, 11.67, 22.99], [-7.01, 7.01, 6.78], [-4.67, 14.03, 6.76], [-4.67, 14.03, 10.01], [-7.01, 7.02, 10.02], [-2.34, 16.36, 13.33], [-4.67, 14.02, 13.33], [-4.67, 14.02, 16.64], [-7.01, 7.01, 16.64], [-2.34, 16.3, 19.98], [-4.72, 13.99, 19.93], [-4.8, 13.87, 23.22], [-2.54, 16.03, 23.51], [-7.01, 11.69, 6.78], [0.0, 0.01, 6.76], [-9.34, 9.35, 10.01], [-7.01, 11.69, 10.02], [-7.01, 11.68, 13.33], [0.0, 0.0, 13.33], [0.0, 0.0, 16.64], [-7.01, 11.68, 16.64], [-7.05, 11.67, 19.97], [4.65, 9.34, 19.83], [-4.68, 18.55, 22.96], [-7.34, 11.55, 23.47], [2.34, 7.01, 6.78], [0.0, 4.68, 6.76], [0.0, 4.68, 10.01], [2.34, 7.02, 10.02], [2.34, 7.01, 13.33], [0.0, 4.67, 13.33], [0.0, 4.67, 16.64], [2.34, 7.01, 16.64], [2.34, 6.97, 19.92], [-0.02, 4.71, 19.99], [-0.06, 4.75, 23.29], [2.43, 6.96, 23.3], [-2.33, 2.34, 6.78], [0.0, 9.35, 6.76], [0.0, 9.35, 10.01], [-2.34, 2.34, 10.02], [2.34, 11.68, 13.33], [0.0, 9.35, 13.33], [0.0, 9.35, 16.64], [-2.34, 2.34, 16.64], [-2.35, 2.42, 19.96], [0.05, 9.36, 19.81], [0.22, 9.45, 22.95], [-2.38, 2.55, 23.44], [-5.52, 12.95, 38.04], [-2.99, 13.26, 37.07], [-1.82, 15.76, 37.08], [-4.35, 15.29, 36.58], [-2.4, 14.51, 34.97], [-5.9, 7.5, 34.88], [-4.35, 15.29, 33.48], [-1.82, 15.68, 32.68], [-2.99, 13.35, 32.68], [-7.85, 8.28, 31.91], [-5.91, 7.48, 30.43], [-2.38, 14.52, 30.41], [-5.46, 13.03, 28.89], [-2.94, 13.44, 28.06], [-1.79, 15.64, 28.15], [-4.43, 15.32, 27.08], [-2.42, 14.77, 25.75], [-3.61, 12.2, 25.96], [-7.86, 8.28, 38.04], [-5.33, 8.59, 37.07], [-4.15, 11.09, 37.08], [-6.69, 10.61, 36.58], [-4.74, 9.84, 34.97], [-3.57, 12.17, 34.88], [-6.69, 10.62, 33.48], [-4.16, 11.01, 32.68], [-5.32, 8.67, 32.68], [-5.52, 12.96, 31.91], [-3.54, 12.24, 30.4], [-4.7, 9.85, 30.47], [-7.87, 8.22, 28.9], [-5.29, 8.72, 28.3], [-4.12, 11.0, 28.23], [-6.68, 10.62, 27.42], [-4.76, 9.88, 26.08], [-5.79, 7.59, 26.06], [2.27, 9.84, 38.04], [0.13, 0.8, 37.07], [1.3, 3.3, 37.08], [-1.24, 2.83, 36.58], [0.71, 2.05, 34.97], [1.89, 4.38, 34.88], [-1.23, 2.83, 33.48], [1.3, 3.22, 32.68], [0.13, 0.88, 32.68], [-0.06, 5.17, 31.91], [1.9, 4.41, 30.41], [0.73, 2.06, 30.46], [2.25, 9.85, 28.86], [0.18, 0.93, 28.22], [1.32, 3.21, 28.22], [-1.08, 2.81, 27.14], [0.97, 2.02, 25.77], [4.23, 9.09, 26.13], [-0.07, 5.16, 38.04], [2.46, 5.47, 37.07], [3.64, 7.97, 37.08], [1.1, 7.5, 36.58], [3.05, 6.73, 34.97], [4.22, 9.06, 34.88], [1.1, 7.51, 33.48], [3.63, 7.89, 32.68], [2.47, 5.56, 32.68], [2.27, 9.84, 31.91], [4.21, 9.06, 30.4], [3.04, 6.74, 30.46], [-0.07, 5.16, 28.89], [2.46, 5.65, 28.2], [3.6, 7.85, 28.19], [1.02, 7.49, 27.14], [2.92, 6.8, 25.7], [1.99, 4.39, 26.09], [-1.63, 11.39, 38.04], [0.9, 11.7, 37.07], [-2.59, 4.86, 37.08], [-0.46, 13.73, 36.58], [-3.18, 3.61, 34.97], [-2.01, 5.94, 34.88], [-0.46, 13.74, 33.48], [-2.6, 4.78, 32.68], [0.91, 11.79, 32.68], [-3.96, 6.73, 31.91], [-2.03, 5.9, 30.41], [-3.19, 3.58, 30.44], [-1.6, 11.45, 28.87], [0.89, 11.81, 28.15], [-2.63, 4.63, 28.18], [-0.44, 13.73, 26.99], [-3.04, 3.42, 25.75], [0.21, 10.59, 26.06], [-3.96, 6.72, 38.04], [-1.43, 7.03, 37.07], [-0.26, 9.53, 37.08], [-2.79, 9.06, 36.58], [-0.84, 8.28, 34.97], [0.33, 10.62, 34.88], [-2.79, 9.06, 33.48], [-0.26, 9.45, 32.68], [-1.43, 7.12, 32.68], [-1.62, 11.4, 31.91], [0.31, 10.6, 30.39], [-0.87, 8.26, 30.44], [-3.98, 6.64, 28.89], [-1.47, 7.1, 28.19], [-0.33, 9.36, 28.17], [-2.8, 9.04, 27.29], [-1.03, 8.16, 25.78], [-2.01, 5.8, 26.06]], "relaxed_positions_A": [[-2.33, 7.01, 6.78], [-4.67, 4.68, 6.76], [-4.67, 4.68, 10.01], [-2.34, 7.02, 10.02], [-2.34, 7.01, 13.33], [-4.67, 4.67, 13.33], [-4.67, 4.67, 16.64], [-2.34, 7.01, 16.64], [-2.33, 7.08, 19.99], [-4.64, 4.74, 19.94], [-0.05, 14.05, 23.27], [-2.07, 7.4, 23.44], [-2.33, 11.69, 6.78], [-4.67, 9.35, 6.76], [-4.67, 9.35, 10.01], [-2.34, 11.69, 10.02], [-2.34, 11.68, 13.33], [-4.67, 9.35, 13.33], [-4.67, 9.35, 16.64], [-2.34, 11.68, 16.64], [-2.34, 11.7, 19.88], [-4.73, 9.34, 20.02], [-4.55, 9.53, 23.35], [-2.21, 11.68, 22.98], [-7.01, 7.01, 6.78], [-4.67, 14.03, 6.76], [-4.67, 14.03, 10.01], [-7.01, 7.02, 10.02], [-2.34, 16.36, 13.33], [-4.67, 14.02, 13.33], [-4.67, 14.02, 16.64], [-7.01, 7.01, 16.64], [-2.34, 16.32, 19.98], [-4.71, 14.0, 19.93], [-4.78, 13.88, 23.23], [-2.49, 16.08, 23.41], [-7.01, 11.69, 6.78], [0.0, 0.01, 6.76], [-9.34, 9.35, 10.01], [-7.01, 11.69, 10.02], [-7.01, 11.68, 13.33], [0.0, 0.0, 13.33], [0.0, 0.0, 16.64], [-7.01, 11.68, 16.64], [-7.05, 11.69, 19.99], [4.65, 9.35, 19.84], [-4.66, 18.57, 22.98], [-7.34, 11.58, 23.42], [2.34, 7.01, 6.78], [0.0, 4.68, 6.76], [0.0, 4.68, 10.01], [2.34, 7.02, 10.02], [2.34, 7.01, 13.33], [0.0, 4.67, 13.33], [0.0, 4.67, 16.64], [2.34, 7.01, 16.64], [2.34, 6.97, 19.93], [-0.02, 4.71, 19.98], [-0.06, 4.77, 23.31], [2.45, 6.96, 23.27], [-2.33, 2.34, 6.78], [0.0, 9.35, 6.76], [0.0, 9.35, 10.01], [-2.34, 2.34, 10.02], [2.34, 11.68, 13.33], [0.0, 9.35, 13.33], [0.0, 9.35, 16.64], [-2.34, 2.34, 16.64], [-2.34, 2.42, 19.96], [0.05, 9.36, 19.81], [0.23, 9.47, 22.96], [-2.37, 2.57, 23.38], [-5.52, 12.94, 38.06], [-2.99, 13.25, 37.09], [-1.81, 15.75, 37.09], [-4.35, 15.28, 36.59], [-2.4, 14.51, 34.99], [-5.9, 7.49, 34.89], [-4.35, 15.28, 33.49], [-1.82, 15.67, 32.69], [-2.98, 13.34, 32.69], [-7.85, 8.27, 31.93], [-5.91, 7.47, 30.43], [-2.39, 14.51, 30.43], [-5.46, 13.02, 28.89], [-2.93, 13.44, 28.09], [-1.81, 15.62, 28.16], [-4.43, 15.32, 27.05], [-2.39, 14.75, 25.77], [-3.59, 12.18, 26.01], [-7.86, 8.27, 38.06], [-5.32, 8.58, 37.09], [-4.15, 11.08, 37.09], [-6.69, 10.61, 36.59], [-4.74, 9.83, 34.99], [-3.56, 12.16, 34.89], [-6.68, 10.61, 33.49], [-4.15, 11.0, 32.69], [-5.32, 8.66, 32.69], [-5.51, 12.95, 31.93], [-3.54, 12.22, 30.42], [-4.72, 9.85, 30.48], [-7.87, 8.21, 28.9], [-5.3, 8.72, 28.31], [-4.11, 10.99, 28.25], [-6.68, 10.62, 27.36], [-4.74, 9.85, 26.09], [-5.81, 7.57, 26.08], [2.27, 9.83, 38.06], [0.13, 0.79, 37.09], [1.3, 3.29, 37.09], [-1.23, 2.82, 36.59], [0.72, 2.04, 34.99], [1.89, 4.38, 34.89], [-1.23, 2.82, 33.49], [1.3, 3.21, 32.69], [0.13, 0.87, 32.69], [-0.06, 5.16, 31.93], [1.9, 4.4, 30.41], [0.72, 2.05, 30.48], [2.25, 9.83, 28.88], [0.17, 0.93, 28.26], [1.33, 3.19, 28.25], [-1.09, 2.81, 27.15], [0.94, 2.05, 25.78], [4.2, 9.1, 26.16], [-0.07, 5.15, 38.06], [2.46, 5.46, 37.09], [3.64, 7.96, 37.09], [1.1, 7.49, 36.59], [3.05, 6.72, 34.99], [4.23, 9.05, 34.89], [1.11, 7.5, 33.49], [3.64, 7.89, 32.69], [2.47, 5.55, 32.69], [2.27, 9.83, 31.93], [4.22, 9.06, 30.41], [3.04, 6.73, 30.48], [-0.08, 5.15, 28.9], [2.46, 5.65, 28.23], [3.6, 7.83, 28.21], [1.01, 7.47, 27.14], [2.91, 6.78, 25.7], [1.97, 4.39, 26.12], [-1.62, 11.39, 38.06], [0.91, 11.69, 37.09], [-2.59, 4.85, 37.09], [-0.45, 13.72, 36.59], [-3.18, 3.6, 34.99], [-2.0, 5.93, 34.89], [-0.45, 13.73, 33.49], [-2.59, 4.77, 32.69], [0.91, 11.78, 32.69], [-3.96, 6.72, 31.93], [-2.03, 5.9, 30.42], [-3.19, 3.57, 30.46], [-1.6, 11.45, 28.88], [0.9, 11.81, 28.18], [-2.62, 4.62, 28.21], [-0.42, 13.71, 26.98], [-3.04, 3.4, 25.75], [0.23, 10.56, 26.1], [-3.96, 6.71, 38.06], [-1.43, 7.02, 37.09], [-0.26, 9.52, 37.09], [-2.79, 9.05, 36.59], [-0.84, 8.27, 34.99], [0.33, 10.61, 34.89], [-2.79, 9.05, 33.49], [-0.26, 9.44, 32.69], [-1.42, 7.11, 32.69], [-1.62, 11.39, 31.93], [0.31, 10.59, 30.41], [-0.86, 8.25, 30.46], [-3.99, 6.63, 28.89], [-1.48, 7.09, 28.21], [-0.32, 9.35, 28.23], [-2.78, 9.04, 27.29], [-1.01, 8.15, 25.8], [-2.07, 5.81, 26.06]], "largest_force_eV_per_A": 0.031}, "run_times": ["structure search with the learned potential PET-MAD and D3 (180 atoms): 197 s on 16 vCPUs (AMD EPYC).", "r²SCAN+rVV10 potentials and edges of a bulk crystal in our DFT code (2 atoms): 7 s on 16 vCPUs (Intel Xeon).", "HSE06 band edges of a bulk crystal in our DFT code (2 atoms): 6 s on 16 vCPUs (AMD EPYC).", "r²SCAN+rVV10 relaxation of a slab in our DFT code, 5 runs (72 to 180 atoms): 110 to 1,160 s each on 16 vCPUs (Intel Xeon).", "r²SCAN+rVV10 single point of a slab in our DFT code, 2 runs (180 atoms): 831 to 918 s each on 60 vCPUs (Intel Xeon).", "r²SCAN+rVV10 single point of a slab in our DFT code, 3 runs (72 to 108 atoms): 164 to 715 s each on 16 vCPUs (Intel Xeon)."]}